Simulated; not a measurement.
{"series": "Ordered monolayers: R–PO(OH)₂ → RPO₃H* + ½ H₂; bare Pd(111); 3.81 molecules per nm²", "what_changes": "the tail", "about": "These values are gathered from the members' own records, and the series may have further members that aren't given here. A pair of members is compared in the methods that have both. The methods disagree on it if two put it in opposite orders, each by more than any stated margin, and it's otherwise too close to tell if one is within that margin. Signs are counted likewise. A percentage is null where the mean size is within the margin. Agreement between methods doesn't show that they're right.", "quantities": [{"quantity": "the energy of the equation, per molecule, in eV", "methods_and_checks": ["Plane-wave PAW DFT in VASP 6.6.1, at 0 K with no vibrations. rev-vdW-DF2 relaxed the structures, and r²SCAN+rVV10, optB88-vdW and BEEF-vdW are single points on those. These calculations missed our marks against measured monolayers, as their changes of work function are off by 69 to 87%, mostly too negative, and their energies are unchecked. A second, harder search of 55 random layers found a packing over 0.1 eV lower for 3 of them, by up to 0.3 eV (16%). It moved their changes of work function, which depend strongly on the packing, by about 0.14 eV (12%) on average, and by up to 1.6 eV."], "members": [{"member": "R = butyl", "rev-vdW-DF2": -1.29, "r²SCAN+rVV10": -1.53, "optB88-vdW": -1.54, "BEEF-vdW": -0.71}, {"member": "R = phenyl", "rev-vdW-DF2": -1.35, "r²SCAN+rVV10": -1.59, "optB88-vdW": -1.6, "BEEF-vdW": -0.84}, {"member": "R = octyl", "note": "A run with spin in rev-vdW-DF2, on the relaxations' k-points, kept 0.3 μB a cell, which the values leave out.", "rev-vdW-DF2": -1.63, "r²SCAN+rVV10": -1.88, "optB88-vdW": -2.02, "BEEF-vdW": -0.96}, {"member": "R = 1H,1H,2H,2H-perfluorodecyl", "rev-vdW-DF2": -1.54, "r²SCAN+rVV10": -2.05, "optB88-vdW": -2.22, "BEEF-vdW": -1.15}, {"member": "R = dodecyl", "rev-vdW-DF2": -1.97, "r²SCAN+rVV10": -2.22, "optB88-vdW": -2.5, "BEEF-vdW": -1.2}, {"member": "R = octadecyl", "rev-vdW-DF2": -2.49, "r²SCAN+rVV10": -2.74, "optB88-vdW": -3.23, "BEEF-vdW": -1.58}], "agreement": {"margin": 0.1, "all methods": {"on_each_member's_sign": {"agree": 6, "disagree": 0}, "on_each_pair's_order": {"agree": 12, "disagree": 0, "too_close_to_tell": 3}}, "r²SCAN+rVV10 against rev-vdW-DF2": {"on_each_member's_sign": {"agree": 6, "disagree": 0}, "on_each_pair's_order": {"agree": 13, "disagree": 0, "too_close_to_tell": 2}, "mean_difference": -0.29, "mean_absolute_difference_as_percent_of_the_mean_size": 16.9, "mean_absolute_difference_in_changes_between_members_as_percent_of_their_mean_size": 17.4}, "optB88-vdW against rev-vdW-DF2": {"on_each_member's_sign": {"agree": 6, "disagree": 0}, "on_each_pair's_order": {"agree": 13, "disagree": 0, "too_close_to_tell": 2}, "mean_difference": -0.473, "mean_absolute_difference_as_percent_of_the_mean_size": 27.7, "mean_absolute_difference_in_changes_between_members_as_percent_of_their_mean_size": 48.8}, "BEEF-vdW against rev-vdW-DF2": {"on_each_member's_sign": {"agree": 6, "disagree": 0}, "on_each_pair's_order": {"agree": 12, "disagree": 0, "too_close_to_tell": 3}, "mean_difference": 0.638, "mean_absolute_difference_as_percent_of_the_mean_size": 37.3, "mean_absolute_difference_in_changes_between_members_as_percent_of_their_mean_size": 43.6}}}, {"quantity": "the change of work function, in eV", "methods_and_checks": ["Plane-wave PAW DFT in VASP 6.6.1, at 0 K with no vibrations. rev-vdW-DF2 relaxed the structures, and r²SCAN+rVV10, optB88-vdW and BEEF-vdW are single points on those. These calculations missed our marks against measured monolayers, as their changes of work function are off by 69 to 87%, mostly too negative, and their energies are unchecked. A second, harder search of 55 random layers found a packing over 0.1 eV lower for 3 of them, by up to 0.3 eV (16%). It moved their changes of work function, which depend strongly on the packing, by about 0.14 eV (12%) on average, and by up to 1.6 eV."], "members": [{"member": "R = butyl", "rev-vdW-DF2": -1.21, "r²SCAN+rVV10": -1.1, "optB88-vdW": -1.18, "BEEF-vdW": -0.99}, {"member": "R = phenyl", "rev-vdW-DF2": -1.34, "r²SCAN+rVV10": -1.24, "optB88-vdW": -1.31, "BEEF-vdW": -1.1}, {"member": "R = octyl", "note": "A run with spin in rev-vdW-DF2, on the relaxations' k-points, kept 0.3 μB a cell, which the values leave out.", "rev-vdW-DF2": -1.2, "r²SCAN+rVV10": -1.09, "optB88-vdW": -1.16, "BEEF-vdW": -0.97}, {"member": "R = 1H,1H,2H,2H-perfluorodecyl", "rev-vdW-DF2": 0.72, "r²SCAN+rVV10": 0.85, "optB88-vdW": 0.77, "BEEF-vdW": 0.97}, {"member": "R = dodecyl", "rev-vdW-DF2": -1.21, "r²SCAN+rVV10": -1.09, "optB88-vdW": -1.18, "BEEF-vdW": -0.98}, {"member": "R = octadecyl", "rev-vdW-DF2": -1.21, "r²SCAN+rVV10": -1.1, "optB88-vdW": -1.17, "BEEF-vdW": -0.98}], "agreement": {"margin": 0.3, "all methods": {"on_each_member's_sign": {"agree": 6, "disagree": 0}, "on_each_pair's_order": {"agree": 5, "disagree": 0, "too_close_to_tell": 10}}, "r²SCAN+rVV10 against rev-vdW-DF2": {"on_each_member's_sign": {"agree": 6, "disagree": 0}, "on_each_pair's_order": {"agree": 5, "disagree": 0, "too_close_to_tell": 10}, "mean_difference": 0.113, "mean_absolute_difference_as_percent_of_the_mean_size": 9.9, "mean_absolute_difference_in_changes_between_members_as_percent_of_their_mean_size": 1.7}, "optB88-vdW against rev-vdW-DF2": {"on_each_member's_sign": {"agree": 6, "disagree": 0}, "on_each_pair's_order": {"agree": 5, "disagree": 0, "too_close_to_tell": 10}, "mean_difference": 0.0367, "mean_absolute_difference_as_percent_of_the_mean_size": 3.2, "mean_absolute_difference_in_changes_between_members_as_percent_of_their_mean_size": 1.4}, "BEEF-vdW against rev-vdW-DF2": {"on_each_member's_sign": {"agree": 6, "disagree": 0}, "on_each_pair's_order": {"agree": 5, "disagree": 0, "too_close_to_tell": 10}, "mean_difference": 0.233, "mean_absolute_difference_as_percent_of_the_mean_size": 20.3, "mean_absolute_difference_in_changes_between_members_as_percent_of_their_mean_size": 1.7}}}]}